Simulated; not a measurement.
{"film": "amorphous In–Ga–Zn oxide (In:Ga:Zn = 1:3:6)", "defect": "one H in an oxygen vacancy", "series": "Single H atoms in oxygen vacancies in amorphous In–Ga–Zn oxide (In:Ga:Zn = 1:3:6), from site to site", "method": "Plane-wave PAW DFT in our DFT code, at the one k-point (¼, ¼, ¼) and at the film's own fixed lattice. r²SCAN found the structures, with the middle of a smooth cutoff at 330 eV in the searches and then at 540 eV. HSE06, DD-PBE0 and HISS are single points at those structures, at 510 eV. DD-PBE0 has 1/ε∞ = 0.288 of exact exchange, by the film's calculated ε∞, and HISS is a double range-separated hybrid. An even number of electrons was relaxed without spin, and then tested for a lower magnetic state in r²SCAN, but in the hybrids only at saddles with a narrow gap. \"HSE06, relaxed\" is no single point, but has each structure converged again in HSE06. At each charge DFT relaxed starting structures about the site, and for a full shell that stayed there a learned potential proposed more. The lowest form at the site was taken, which needn't be the lowest in the cell. Where hops were searched, it then settled, step by step, into any lower minimum that it reaches with its electrons kept, either over less than 0.2 eV or, if that minimum is no hop away, by a way no higher than its lowest hop. Values are for the settled form unless they say otherwise. Only forms with the H on metal were searched, and a hydroxyl beside trapped electrons may lie lower. Further electrons count as the defect's if a metal within 4.2 Å of the H has a good share of them, so their trap may be a new bond beside it. Some starts at −1 moved metals or an O by 1 to 3 Å to make room for one, and how fast such a form arises is unknown. The learned potential followed up only the first round of those starts, and only where that gave a new or lower form. A hop moves an O or H by over 1.5 Å to another site, or changes what an H is bonded to. It keeps any trapped electrons at every minimum and saddle on its way, and in r²SCAN has a barrier back of at least 0.15 eV. Its barrier is r²SCAN's highest saddle over the start, with no zero-point energy or correction for images. Where it has several, those within 0.1 eV of that one were tested too, and some lower ones, as where its prefactor is large. Its rate adds the waiting time over any of them that lengthens the wait by a quarter or more in some method. An untested one may still be the slowest. A rate is along that one way, and counts no time in any minimum but the start. A hop's end may fall further. A single hop may be undone, so these aren't the activation energies of diffusion. Climbing-image nudged elastic bands (NEBs) ran towards the likeliest neighbouring minima. A saddle was sought at each hump, and any that converged was relaxed down both sides, until saddles, or NEBs with no hump, joined the two ends, or a few rounds had run. The lowest hops found are given, with each sort of end in turn. Rates are from harmonic transition-state theory with quantum modes and no thermal expansion, times Skodje and Truhlar's tunnelling factor for a parabolic barrier. A prefactor is one saddle's rate divided by exp(−barrier/kT), so it includes the zero-point energy, which the barrier leaves out. Every method's rate has r²SCAN's prefactor, in which any other mode within 15 cm⁻¹ of zero counts as 15. The modes are the whole cell's, at the lower cutoff. Structures and charges are r²SCAN's. In, Ga and Zn count as bonded to O within 2.65, 2.35 and 2.5 Å, and to H within 2.45, 2.2 and 2.25. A bond to O is broken or made if it passes that by 0.15 Å on both sides. Coordinates are in Å from the O, the vacant site, the H or the middle of two H.", "film's_making": "The film is modelled by 8 cubic, periodic and stoichiometric cells of 154 atoms, with no surface and no hydrogen of their own. A learned potential cooled each from a melt, at 10 K/ps from 1,900 to 700 K, at no pressure. r²SCAN relaxed the cells to zero pressure, though a cube keeps a shear stress of about 1 GPa, and aged them: it put a vacancy (neutral, and +2) or a proton at each O, or a hydride beside each metal atom, relaxed, undid that and relaxed again, and kept any form that was over 0.04 eV lower with no O–O or metal–metal bond. A wider search can still find lower ones. A sputtered or ALD film isn't made so, and its structure may differ.", "known_errors": "At 34 sites r²SCAN's search was repeated with twice the effort and another seed. Of their 50 lowest barriers, 37 stayed within 0.05 eV. The rest moved by a median of 24%, and three several-fold, mostly as the defect began in another form. At the full cutoff and with opposite finite differences, 12 hops' r²SCAN prefactors moved by 0.08 of a decade (root mean square; 20%), but the harmonic approximation itself wasn't tested. Converged again in cells eight times as large, in r²SCAN at the lower cutoff, 61 barriers moved by 0.10 eV (root mean square; 12% of their mean), and most where the defect rearranges the film widely. Nine more had saddles whose filled level lay over r²SCAN's conduction edge or within 0.3 eV of it, and at least four of those ionised. Even with their electrons kept at the defect, the nine fell by 25% on average (17% in HSE06 at those structures), and two by over 75%. At the same structures, 31 r²SCAN barriers differed in VASP by 0.05 eV (root mean square; 6%). Against the RPA at the same structures, 36 barriers of defects with H were on average 12% lower in r²SCAN, and 7 to 8% in HSE06 and DD-PBE0, while HISS's scattered by 12%. For 24 of bare vacancies, the root mean square difference was 5% in HSE06 and DD-PBE0, 10% in r²SCAN and 14% in HISS.", "lab_check": "We found no measured barrier or rate that is known to be this defect's, so these values are unchecked. Models of films' anneals and transistors' drift that were built on like calculations have missed their tests against measurements.", "cell": {"atoms": "In7 Ga21 Zn42 O84", "side_Å": 12.43, "film's_density_g/cm³": 5.44}, "site": "cell 6, site 124 (GaZn2), an O that was chosen at random, apart from its cell's others", "charges": [{"charge": "+1", "start": {"vacant_O_site_in_the_perfect_film": {"its_metals_(and_how_many_O_each_has)": "Ga at 1.82 Å (4 O), Zn at 1.91 Å (4 O), Zn at 1.97 Å (4 O)", "Bader_charge_e": -1.32, "electron's_potential_energy_over_the_mean_at_O_eV": 0.54}, "hydrogen_is": "H on metal", "hydrogen": [{"nearest_O_Å": 2.727, "its_metals": "Ga at 1.70 Å (3 O), Zn at 1.72 Å (3 O)", "Bader_charge_e": -0.45}]}, "search": "36 relaxations at neighbouring places, 24 NEBs and 34 saddles", "hops": [{"hop": "from H on metal to a hydroxyl", "saddles_on_the_way": 1, "H_moves_Å": [2.08], "film's_change": {"furthest_move": "Zn by 0.69 Å", "move_over_0.5_Å": "3 Zn, 1 In and 3 O", "bonds_broken": "1 In–O and 1 Zn–O", "bonds_made": "1 In–O and 2 Zn–O"}, "saddle": {"its_unstable_mode_moves_most": "H", "hydrogen": [{"nearest_O_Å": 1.455, "its_metals": "Ga at 1.77 Å (3 O), Zn at 1.88 Å (3 O)", "Bader_charge_e": -0.08}], "atoms_within_3.5_Å_of_the_moving_H_xyz": "H 0.00 0.00 0.00; O -0.31 -1.21 0.74; Ga 1.57 0.29 -0.77; Zn -1.07 1.49 -0.42; Zn -1.50 -0.14 1.95; O -2.49 0.11 0.23; O 1.85 -1.53 -0.85; Zn -2.03 -1.73 -0.24; Ga 1.08 -2.28 1.32; O 2.72 0.92 0.59; O -0.01 0.85 2.87; Zn 0.31 -2.62 -1.45; O -1.54 -2.01 -2.16; O -1.51 2.88 0.96; Zn 2.28 0.48 2.50; O 2.39 0.85 -2.32", "imaginary_wavenumber_cm⁻¹": 1166}, "end": {"hydrogen_is": "a hydroxyl", "hydrogen": [{"nearest_O_Å": 0.979, "next_O_Å": 2.32, "between_those_O_Å": 2.69, "nearest_O's_metals": "Ga at 1.89 Å (5 O), Zn at 2.10 Å (5 O), Zn at 2.15 Å (4 O)", "Bader_charge_e": 0.51}], "trapped_electrons": {"of_the_highest_filled_level": "Ga with 3 O has 15% (and gains 0.76 e), Zn with 3 O has 14% (and gains 0.43 e)", "closest_of_those_metals": "Ga–Zn at 2.62 Å, against 3.46 in the perfect film"}}, "end_over_the_start_eV": {"r²SCAN": 0.44, "HSE06": 0.39, "DD-PBE0": 0.41, "HISS": 0.55, "HSE06, relaxed": 0.39}, "barrier_eV": {"r²SCAN": 1.27, "HSE06": 1.31, "DD-PBE0": 1.35, "HISS": 1.49, "HSE06, relaxed": 1.31}, "barrier's_range_across_methods": {"eV": 0.23, "percent_of_their_mean": 17}, "zero-point_change_eV": -0.05, "rates": {"100 °C": {"prefactor_THz": 48.0, "log10_of_the_rate_per_second": {"r²SCAN": -3.4, "HSE06": -4.0, "DD-PBE0": -4.5, "HISS": -6.5, "HSE06, relaxed": -4.0}, "range_in_decades": 3.1, "H's_rate_over_D's": 2.9}, "250 °C": {"prefactor_THz": 21.0, "log10_of_the_rate_per_second": {"r²SCAN": 1.1, "HSE06": 0.7, "DD-PBE0": 0.4, "HISS": -1.1, "HSE06, relaxed": 0.7}, "range_in_decades": 2.2, "H's_rate_over_D's": 1.9}, "400 °C": {"prefactor_THz": 16.0, "log10_of_the_rate_per_second": {"r²SCAN": 3.7, "HSE06": 3.4, "DD-PBE0": 3.1, "HISS": 2.0, "HSE06, relaxed": 3.4}, "range_in_decades": 1.7, "H's_rate_over_D's": 1.7}}}, {"hop": "from H on metal to a hydroxyl", "saddles_on_the_way": 1, "H_moves_Å": [1.79], "film's_change": {"furthest_move": "Zn by 0.63 Å", "move_over_0.5_Å": "1 Zn and 3 O", "bonds_broken": "1 In–O", "bonds_made": "1 In–O and 1 Ga–O"}, "saddle": {"its_unstable_mode_moves_most": "H", "hydrogen": [{"nearest_O_Å": 1.385, "next_O_Å": 2.68, "between_those_O_Å": 2.95, "nearest_O's_metals": "Ga at 1.89 Å (4 O), Zn at 2.05 Å (4 O), Zn at 2.11 Å (4 O)", "its_metals": "Zn at 1.95 Å (3 O), Ga at 1.98 Å (3 O)", "Bader_charge_e": -0.02}], "atoms_within_3.5_Å_of_the_moving_H_xyz": "H 0.00 0.00 0.00; O 0.72 1.16 -0.24; Zn -1.87 -0.50 0.28; Ga 0.94 -1.74 0.02; Ga 1.39 0.53 -1.88; Zn 1.83 0.76 1.43; O 1.75 -1.24 -1.61; O 2.28 -1.11 1.23; O -2.24 0.93 1.68; Zn -0.34 2.98 -0.15; O 0.62 1.32 2.76; O 0.03 0.65 -3.08; Ga -1.02 0.61 3.01; O -3.07 0.17 -1.12; Zn -1.97 0.24 -2.77", "imaginary_wavenumber_cm⁻¹": 1296}, "end": {"hydrogen_is": "a hydroxyl", "hydrogen": [{"nearest_O_Å": 0.988, "next_O_Å": 2.87, "between_those_O_Å": 2.99, "nearest_O's_metals": "Ga at 1.93 Å (4 O), Zn at 2.18 Å (4 O), Zn at 2.21 Å (4 O)", "Bader_charge_e": 0.52}], "trapped_electrons": {"of_the_highest_filled_level": "Ga with 3 O has 21% (and gains 0.76 e), Zn with 3 O has 16% (and gains 0.40 e)", "closest_of_those_metals": "Ga–Zn at 2.84 Å, against 3.46 in the perfect film"}}, "end_over_the_start_eV": {"r²SCAN": 1.0, "HSE06": 0.99, "DD-PBE0": 1.03, "HISS": 1.22, "HSE06, relaxed": 0.99}, "barrier_eV": {"r²SCAN": 1.53, "HSE06": 1.61, "DD-PBE0": 1.68, "HISS": 1.93, "HSE06, relaxed": 1.61}, "barrier's_range_across_methods": {"eV": 0.4, "percent_of_their_mean": 24}, "zero-point_change_eV": -0.1, "rates": {"100 °C": {"prefactor_THz": 940.0, "log10_of_the_rate_per_second": {"r²SCAN": -5.7, "HSE06": -6.8, "DD-PBE0": -7.7, "HISS": -11.1, "HSE06, relaxed": -6.8}, "range_in_decades": 5.4, "H's_rate_over_D's": 3.9}, "250 °C": {"prefactor_THz": 260.0, "log10_of_the_rate_per_second": {"r²SCAN": -0.3, "HSE06": -1.1, "DD-PBE0": -1.8, "HISS": -4.2, "HSE06, relaxed": -1.1}, "range_in_decades": 3.9, "H's_rate_over_D's": 2.2}, "400 °C": {"prefactor_THz": 160.0, "log10_of_the_rate_per_second": {"r²SCAN": 2.8, "HSE06": 2.2, "DD-PBE0": 1.6, "HISS": -0.2, "HSE06, relaxed": 2.1}, "range_in_decades": 3.0, "H's_rate_over_D's": 1.8}}}, {"hop": "from H on metal to a hydroxyl", "saddles_on_the_way": 1, "H_moves_Å": [2.67], "film's_change": {"furthest_move": "Zn by 0.86 Å", "move_over_0.5_Å": "1 Zn and 1 O", "bonds_made": "1 Zn–O"}, "saddle": {"its_unstable_mode_moves_most": "H", "hydrogen": [{"nearest_O_Å": 1.362, "next_O_Å": 2.71, "between_those_O_Å": 3.01, "nearest_O's_metals": "Ga at 1.92 Å (3 O), Zn at 1.93 Å (4 O), Zn at 1.97 Å (4 O)", "its_metals": "Ga at 1.77 Å (3 O), Zn at 1.89 Å (3 O)", "Bader_charge_e": 0.01}], "atoms_within_3.5_Å_of_the_moving_H_xyz": "H 0.00 0.00 0.00; O 1.23 -0.30 0.49; Ga 0.70 -1.16 -1.15; Zn -1.76 0.27 -0.65; Zn 1.87 1.52 0.47; O -0.71 -2.59 0.35; Ga -0.93 1.40 2.13; O -0.62 -0.39 2.74; O -2.17 1.66 0.81; Zn -1.74 -1.58 1.66; O 0.68 2.16 1.83; Zn 1.59 -0.77 2.37; O 1.28 2.38 -1.24; O 1.86 -0.39 -2.41; O -2.94 -1.17 0.19; O 1.30 -2.84 -1.43; Ga 1.51 1.37 -2.77", "imaginary_wavenumber_cm⁻¹": 1349}, "end": {"hydrogen_is": "a hydroxyl", "hydrogen": [{"nearest_O_Å": 0.979, "next_O_Å": 1.99, "between_those_O_Å": 2.96, "nearest_O's_metals": "Zn at 1.98 Å (4 O), Zn at 2.03 Å (4 O), Ga at 2.08 Å (3 O)", "Bader_charge_e": 0.59}], "trapped_electrons": {"of_the_highest_filled_level": "Ga with 3 O has 23% (and gains 0.77 e), Zn with 3 O has 19% (and gains 0.39 e)", "closest_of_those_metals": "Ga–Zn at 2.58 Å, against 3.46 in the perfect film"}}, "end_over_the_start_eV": {"r²SCAN": 0.65, "HSE06": 0.63, "DD-PBE0": 0.67, "HISS": 0.83, "HSE06, relaxed": 0.63}, "barrier_eV": {"r²SCAN": 1.83, "HSE06": 1.9, "DD-PBE0": 1.97, "HISS": 2.2, "HSE06, relaxed": 1.9}, "barrier's_range_across_methods": {"eV": 0.37, "percent_of_their_mean": 19}, "zero-point_change_eV": -0.08, "rates": {"100 °C": {"prefactor_THz": 260.0, "log10_of_the_rate_per_second": {"r²SCAN": -10.3, "HSE06": -11.3, "DD-PBE0": -12.1, "HISS": -15.3, "HSE06, relaxed": -11.3}, "range_in_decades": 5.0, "H's_rate_over_D's": 4.1}, "250 °C": {"prefactor_THz": 71.0, "log10_of_the_rate_per_second": {"r²SCAN": -3.8, "HSE06": -4.5, "DD-PBE0": -5.1, "HISS": -7.4, "HSE06, relaxed": -4.5}, "range_in_decades": 3.6, "H's_rate_over_D's": 2.1}, "400 °C": {"prefactor_THz": 46.0, "log10_of_the_rate_per_second": {"r²SCAN": 0.0, "HSE06": -0.6, "DD-PBE0": -1.1, "HISS": -2.8, "HSE06, relaxed": -0.6}, "range_in_decades": 2.8, "H's_rate_over_D's": 1.8}}}]}], "note_on_the_runs": "A run of rough relaxations has up to four, with the time of all and the steps of the longest.", "run_times": ["rough r²SCAN relaxations of a search, in our DFT code, 9 runs (154 atoms): 376 to 641 s each on 8 vCPUs (AMD EPYC).", "rough r²SCAN bands, with their saddles and descents, in our DFT code, 24 runs (154 atoms): 294 to 2,934 s each on 8 vCPUs (AMD EPYC, Intel Xeon).", "r²SCAN saddle search and single point, in our DFT code, 3 runs (154 atoms): 163 to 278 s each on 8 vCPUs (AMD EPYC).", "single points in HSE06, DD-PBE0, HISS, with the search for lower states, in our DFT code, 6 runs (154 atoms): 35 to 55 s each on one H200.", "HSE06 saddle search and single point, in our DFT code, 3 runs (154 atoms): 21 to 28 s each on one H200.", "r²SCAN relaxation and single point, in our DFT code, 3 runs (154 atoms): 177 to 288 s each on 8 vCPUs (AMD EPYC).", "HSE06 relaxation and single point, in our DFT code, 3 runs (154 atoms): 20 to 24 s each on one H200.", "the whole cell's rough r²SCAN force constants, by finite differences, in our DFT code, 4 runs (154 atoms): 132 to 141 s each on one H200."]}